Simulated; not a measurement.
{"series": "Core-level shifts of the host's atoms around native defects in litharge-type SnO", "what_changes": "the defect, its site and its charge", "about": "These values are gathered from the members' own records, and the series may have further members that aren't given here. A pair of members is compared in the methods that have both. The methods disagree on it if two put it in opposite orders, each by more than any stated margin, and it's otherwise too close to tell if one is within that margin. Signs are counted likewise. A percentage is null where the mean size is within the margin. Agreement between methods doesn't show that they're right.", "quantities": [{"quantity": "the O 1s shift of any O that is bonded to H, or else of the defect's own O, or else of the one whose bonds it changes most, or if our count of bonds finds none, of the one within 5.5 Å that has the largest initial-state shift, against its own site in the perfect crystal (or, if it's on none, the mean of the sites), in eV", "methods_and_checks": ["Each is a ΔSCF shift in VASP, with a whole core hole, on r²SCAN's structure in a cell of 120 sites, and is positive for a higher binding energy. A small v is a vacancy. This method missed its lab check: r²SCAN's shifts of hosts' atoms were a mean 56% off those measured for the same bonds at surfaces, at interfaces and in films, mostly too large at charged defects and too small at neutral ones, and its shifts of guests were 89% off. That of Si–H in silicon had the wrong sign, and no metal's line was checked."], "members": [{"member": "v_O(+2)", "note": "The O is on or near a site of its own, 2.5 Å from the nearest part of the defect, and has 4 Sn at 2.16 to 2.42 Å.", "r²SCAN": 0.38, "HSE06": 0.39, "PBEsol": 0.37}, {"member": "v_O(0)", "note": "The O is on or near a site of its own, 2.7 Å from the nearest part of the defect, and has 4 Sn at 2.22 to 2.24 Å. It was chosen for its initial-state shift.", "r²SCAN": -0.05, "HSE06": -0.04, "PBEsol": -0.02}, {"member": "v_O–v_O(+2)", "note": "The O is on or near a site of its own, 2.4 Å from the nearest part of the defect, and has 4 Sn at 2.15 to 2.43 Å.", "r²SCAN": 0.26, "HSE06": 0.26, "PBEsol": 0.24}, {"member": "v_O–v_O(0)", "note": "The O is on or near a site of its own, 2.6 Å from the nearest part of the defect, and has 4 Sn at 2.21 to 2.26 Å. It was chosen for its initial-state shift.", "r²SCAN": -0.04, "HSE06": -0.04, "PBEsol": -0.01}, {"member": "v_O–v_Sn(0)", "note": "The O is on or near a site of its own, 2.5 Å from the nearest part of the defect, and has 3 Sn at 2.09 to 2.13 Å. Another O's initial-state shift in r²SCAN is the other way, +0.24 eV against this one's -0.54.", "r²SCAN": -0.37, "HSE06": -0.37, "PBEsol": -0.36}, {"member": "v_Sn(-2)", "note": "The O is on or near a site of its own, 2.5 Å from the nearest part of the defect, and has 3 Sn at 2.09 to 2.12 Å.", "r²SCAN": -0.81, "HSE06": -0.82, "PBEsol": -0.79}], "agreement": {"margin": 0.1, "all methods": {"on_each_member's_sign": {"agree": 4, "disagree": 0, "too_close_to_tell": 2}, "on_each_pair's_order": {"agree": 14, "disagree": 0, "too_close_to_tell": 1}}, "HSE06 against r²SCAN": {"on_each_member's_sign": {"agree": 4, "disagree": 0, "too_close_to_tell": 2}, "on_each_pair's_order": {"agree": 14, "disagree": 0, "too_close_to_tell": 1}, "mean_difference": 0.00167, "mean_absolute_difference_as_percent_of_the_mean_size": 1.6, "mean_absolute_difference_in_changes_between_members_as_percent_of_their_mean_size": 1.7}, "PBEsol against r²SCAN": {"on_each_member's_sign": {"agree": 4, "disagree": 0, "too_close_to_tell": 2}, "on_each_pair's_order": {"agree": 14, "disagree": 0, "too_close_to_tell": 1}, "mean_difference": 0.01, "mean_absolute_difference_as_percent_of_the_mean_size": 6.3, "mean_absolute_difference_in_changes_between_members_as_percent_of_their_mean_size": 4.8}}}, {"quantity": "the Sn 3d shift of the defect's own Sn, or else of the one whose bonds it changes most, or if our count of bonds finds none, of the one within 5.5 Å that has the largest initial-state shift, against its own site in the perfect crystal (or, if it's on none, the mean of the sites), in eV", "methods_and_checks": ["Each is a ΔSCF shift in VASP, with a whole core hole, on r²SCAN's structure in a cell of 120 sites, and is positive for a higher binding energy. A small v is a vacancy. This method missed its lab check: r²SCAN's shifts of hosts' atoms were a mean 56% off those measured for the same bonds at surfaces, at interfaces and in films, mostly too large at charged defects and too small at neutral ones, and its shifts of guests were 89% off. That of Si–H in silicon had the wrong sign, and no metal's line was checked."], "members": [{"member": "v_O(+2)", "note": "The Sn is on or near a site of its own, 2.4 Å from the nearest part of the defect, and has 3 O at 2.12 to 2.18 Å. With the hole the lowest empty level lies only 0.20 eV in PBEsol above the highest filled one, at this k-point. So some charge may have fallen towards that hole, or another final state may lie close by, and this shift is less sure.", "r²SCAN": 0.35, "HSE06": 0.42, "PBEsol": 0.36}, {"member": "v_O(0)", "note": "The Sn is on or near a site of its own, 2.2 Å from the nearest part of the defect, and has 3 O at 2.23 to 2.26 Å.", "r²SCAN": -0.44, "HSE06": -0.45, "PBEsol": -0.38}, {"member": "v_O–v_O(+2)", "note": "The Sn is on or near a site of its own, 2.1 Å from the nearest part of the defect, and has 2 O at 2.18 to 2.20 Å. With the hole the lowest empty level lies only 0.17 eV in PBEsol above the highest filled one, at this k-point, and the far atoms feel only part of the charge that they do of a hole in the perfect crystal (57% in r²SCAN and 51% in PBEsol). So some charge may have fallen towards that hole, or another final state may lie close by, and this shift is less sure.", "r²SCAN": -0.29, "HSE06": -0.27, "PBEsol": -0.21}, {"member": "v_O–v_O(0)", "note": "The Sn is on or near a site of its own, 2.1 Å from the nearest part of the defect, and has 2 O at 2.30 to 2.33 Å. With the hole the far atoms feel only part of the charge that they do of a hole in the perfect crystal (62% in r²SCAN and 58% in PBEsol). So some charge may have fallen towards that hole, or another final state may lie close by, and this shift is less sure.", "r²SCAN": -0.89, "HSE06": -0.91, "PBEsol": -0.76}, {"member": "v_O–v_Sn(0)", "note": "The Sn is on or near a site of its own, 4.3 Å from the nearest part of the defect, and has 4 O at 2.13 to 2.47 Å. Another Sn shifts the other way, by -0.23 eV in r²SCAN.", "r²SCAN": 0.12, "HSE06": 0.13, "PBEsol": 0.11}, {"member": "v_Sn(-2)", "note": "The Sn is on or near a site of its own, 3.5 Å from the nearest part of the defect, and has 4 O at 2.12 to 2.33 Å. It was chosen for its initial-state shift.", "r²SCAN": -0.64, "HSE06": -0.64, "PBEsol": -0.6}], "agreement": {"margin": 0.1, "all methods": {"on_each_member's_sign": {"agree": 6, "disagree": 0}, "on_each_pair's_order": {"agree": 15, "disagree": 0}}, "HSE06 against r²SCAN": {"on_each_member's_sign": {"agree": 6, "disagree": 0}, "on_each_pair's_order": {"agree": 15, "disagree": 0}, "mean_difference": 0.0117, "mean_absolute_difference_as_percent_of_the_mean_size": 4.8, "mean_absolute_difference_in_changes_between_members_as_percent_of_their_mean_size": 6.4}, "PBEsol against r²SCAN": {"on_each_member's_sign": {"agree": 6, "disagree": 0}, "on_each_pair's_order": {"agree": 15, "disagree": 0}, "mean_difference": 0.0517, "mean_absolute_difference_as_percent_of_the_mean_size": 12.1, "mean_absolute_difference_in_changes_between_members_as_percent_of_their_mean_size": 10.8}}}]}